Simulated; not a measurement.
{"material": "Cc Cu₂SnS₃(010) on Fm-3m PbS(110)", "family": "junctions of semiconductors and insulators", "design": {"substrate": "PbS", "film": "Cu2SnS3", "fit": 1}, "method": "One abrupt interface between two stoichiometric slabs in vacuum, at 0 K, with the film strained to the substrate. Indices are on the axes of each space group's standard setting. Each crystal was relaxed beforehand in r²SCAN+rVV10 in VASP. The learned potential PET-MAD ranked its faces and endings, and with D3 chose the arrangement, and but for magnetic metals and some other magnets set the film's thinning and inner displacements and each slab's far face, which DFT holds as they are. r²SCAN+rVV10 in our DFT code (PAW, 480 eV, dipole correction) relaxed up to 6 Å on each side of the interface, and the same atoms of each slab alone, for up to three pairs of endings. The values are those of the pair with the highest work of separation less the cost of its two cuts, which is the potential's less what the bare slabs gain in DFT. Band edges are those of the unstrained bulk crystals in HSE06, plus any spin–orbit shift, lined up by the atoms' potentials in each slab's middle, and followed to the interface along any field there. The spin–orbit shifts of PbS and Cu₂SnS₃ are HSE06's own, on that build. They're how far the whole zone's edges move, against the mean potential, when the coupling is turned on.", "check_against_measurements": {"summary": "The valence offsets were compared with published measurements on 103 pairs, whatever face was measured, and the conduction offsets on 40, many of them derived from measured gaps. They were 0.91 and 0.93 eV off (root mean square). Half of the valence offsets were within 0.38 eV, but 19 missed by over 1 eV, and the worst by 3.9 eV. Sorted afterwards, those with a face that is said to be made neutral by a partly filled plane, or with a warning of a field, did no better than predicting no change, and those with a gap of over 6 eV were about 1.2 eV off. The work and the dipole are unchecked. About a fifth of the library was added after this comparison: most of its magnets, ordered alloys and semimetals, every crystal of over 24 atoms, and those with Pr, Nd or a noble gas.", "properties": {"valence offset": {"bar": "missed, with a mean error in a change of 0.92 eV, against a bar of 0.35 and 1.76 for predicting no change", "least_change_taken_as_resolved": "0.95 eV"}, "conduction offset": {"bar": "missed, with a mean error in a change of 0.70 eV, against a bar of 0.35 and 1.42 for predicting no change", "least_change_taken_as_resolved": "0.95 eV"}}}, "known_limit": "Our DFT code often warns that a k-mesh, which is shifted off Γ, lacks the crystal's symmetry. For 107 bulk crystals with that warning, the HSE06 gaps were within 0.1 eV of VASP's. Its effect on the slabs is untested.", "warnings": ["Nothing tests how far the two crystals would react in time, or whether this interface could be grown. Other faces, endings or oxygen contents can give very different values."], "caution": "Some of these results are doubtful; see the notes after them.", "substrate": {"formula": "PbS", "space_group": "Fm-3m", "lattice_lengths_A": [5.944, 5.944, 5.944], "face": "(110)", "cells_in_the_ending": 1, "outer_planes_before_relaxing": "PbS, PbS at 2.1 Å", "on_the_relaxed_bare_face": "each element's outermost atom lies at a depth of 0.0 Å for Pb and 0.1 Å for S", "hse06_gap_eV": 0.3, "r2scan_rvv10_gap_without_spin_orbit_coupling_eV": 0.59, "spin_orbit_coupling_included": true, "bare_ionisation_energy_eV": 4.57, "bare_electron_affinity_eV": 4.26}, "film": {"formula": "Cu2SnS3", "space_group": "Cc", "lattice_lengths_A": [6.613, 11.466, 6.634], "face": "(010)", "cells_in_the_ending": 1, "outer_planes_before_relaxing": "CuSnS₂, Cu₂S₂ at 1.9 Å", "on_the_relaxed_bare_face": "each element's outermost atom lies at a depth of 0.0 Å for S, 0.9 Å for Sn and 0.9 Å for Cu", "note": "The lattice lengths are the unstrained crystal's, and the bare levels the strained film's.", "hse06_gap_eV": 0.6, "r2scan_rvv10_gap_without_spin_orbit_coupling_eV": 0.04, "spin_orbit_coupling_included": true, "bare_ionisation_energy_eV": 5.74, "bare_electron_affinity_eV": 5.14}, "fit": "2 cells of Cu₂SnS₃(010) on 3 of PbS(110), with [101] along [1-1-2], in 75.0 Å² and 162 atoms; the film is strained by −4.6% and −5.0% in the plane and +4.7% along its normal", "values": {"valence_offset_eV": -0.59, "conduction_offset_eV": -0.3, "work_of_separation_J_per_m2": 0.66, "shortest_distance_across_A": 2.43, "interface_dipole_eV": 0.6, "alignment": "staggered (type II), with the lower conduction edge in Cu₂SnS₃ and the higher valence edge in PbS"}, "standard_errors": {"valence_offset_eV": 0.2, "conduction_offset_eV": 0.2, "interface_dipole_eV": 0.2}, "definitions": {"valence_offset_eV": "The film's valence edge less the substrate's.", "conduction_offset_eV": "The film's conduction edge less the substrate's.", "work_of_separation_J_per_m2": "The energy to part the interface into two relaxed slabs, with the film still strained.", "shortest_distance_across_A": "The shortest distance between an atom of the substrate and one of the film.", "interface_dipole_eV": "How far joining raises the film's levels against the substrate's, from where a common vacuum level puts them.", "standard_errors": "Rough allowances for tied endings, a field in a slab, charge in r²SCAN's bands or a semimetal's gap on the k-mesh. They aren't statistical, and leave out the method's own error."}, "search": ["the learned potential PET-MAD, with D3's dispersion, relaxed 32 placings of 2 pairs of endings, and has a work of separation of 0.68 J/m² for this one", "PbS ends, before relaxing and in one cell of its face, in PbS, PbS at 2.1 Å", "Cu₂SnS₃ ends, before relaxing and in one cell of its face, in CuSnS₂, Cu₂S₂ at 1.9 Å"], "other_endings": ["in the same DFT with Cu₂SnS₃ ending in CuS, CuSnS₂ at 2.0 Å (the cut goes through a plane of Cu₂S₂, and leaves it partly filled, with CuS), which ranks 0.19 J/m² behind: valence offset −0.72 eV, conduction offset −0.43 eV, dipole +0.51 eV and work of separation 0.64 J/m², with a bare ionisation energy of 5.78 eV for Cu₂SnS₃ and Cu–S nearest across (its joined cell's furthest atom, of S, moved 1.00 Å; less sure, for charge in r²SCAN's own bands)"], "bonding": "shortest distance across 2.43 Å (Sn–S, the film's atom first); contacts within 1.17 times their covalent radii and 0.7 Å of both atoms' shortest: Sn–S 1.3 per nm² at 2.43 Å, S–Pb 1.3 per nm² at 2.89 Å", "structure": {"cell_A": [[4.203, 5.944, 0.0], [-8.407, 5.944, 0.0], [0.0, 0.0, 60.48]], "symbols": "Pb S Pb S Pb S Pb S Pb S Pb S Pb S Pb S Pb S Pb S Pb S Pb S Pb S Pb S Pb S Pb S Pb S Pb S Pb S Pb S Pb S Pb S Pb S Pb S Pb S Pb S Pb S Pb S Pb S Pb S Pb S Pb S Pb S Cu S S Sn S Cu Cu S Sn S S Cu Cu S S Sn S Cu Cu S Sn S S Cu Cu S S Sn S Cu Cu S Sn S S Cu Cu S S Sn S Cu Cu S Sn S S Cu Cu S S Sn S Cu Cu S Sn S S Cu Cu S S Sn S Cu Cu S Sn S S Cu Cu S S Sn S Cu Cu S Sn S S Cu Cu S S Sn S Cu Cu S Sn S S Cu", "substrate_atoms": 66, "positions_from_the_learned_potential_A": [[-4.2, 6.17, 7.44], [-4.21, 8.83, 7.51], [-2.1, 8.96, 9.36], [-2.1, 5.98, 9.29], [-4.2, 6.03, 11.66], [-4.2, 8.81, 11.69], [-2.1, 8.92, 13.68], [-2.1, 5.94, 13.68], [-4.2, 5.94, 15.78], [-4.2, 8.92, 15.78], [-2.1, 8.92, 17.89], [-2.1, 5.94, 17.89], [-4.2, 5.94, 19.99], [-4.2, 8.92, 19.99], [-2.1, 8.92, 22.09], [-2.1, 5.94, 22.09], [-4.16, 5.97, 24.26], [-4.04, 8.86, 24.11], [-2.06, 8.99, 26.44], [-2.14, 6.01, 26.32], [-4.22, 6.38, 28.42], [-4.26, 9.09, 28.04], [0.0, 0.22, 7.44], [-0.0, 2.88, 7.51], [2.1, 3.02, 9.36], [-6.3, 5.98, 9.29], [-0.0, 0.08, 11.66], [0.0, 2.87, 11.69], [2.1, 2.97, 13.68], [-6.3, 5.94, 13.68], [0.0, 0.0, 15.78], [-0.0, 2.97, 15.78], [-6.3, 8.92, 17.89], [-6.3, 5.94, 17.89], [0.0, 0.0, 19.99], [-0.0, 2.97, 19.99], [2.1, 2.97, 22.09], [-6.3, 5.94, 22.09], [-8.36, 5.98, 24.17], [-0.13, 2.89, 24.11], [2.15, 3.06, 26.17], [-6.29, 6.02, 26.43], [-0.05, 0.14, 28.5], [0.11, 2.93, 27.96], [0.0, 6.17, 7.44], [-0.0, 8.83, 7.51], [-2.1, 3.02, 9.36], [2.1, 5.98, 9.29], [-0.0, 6.03, 11.66], [0.0, 8.81, 11.69], [-2.1, 2.97, 13.68], [2.1, 5.94, 13.68], [-0.0, 5.94, 15.78], [-4.2, 2.97, 15.78], [-2.1, 2.97, 17.89], [2.1, 5.94, 17.89], [-0.0, 5.94, 19.99], [-4.2, 2.97, 19.99], [-2.1, 2.97, 22.09], [2.1, 5.94, 22.09], [-0.07, 6.04, 24.21], [-0.0, 8.85, 24.05], [-2.06, 3.0, 26.36], [2.05, 6.01, 26.61], [0.03, 5.71, 28.56], [0.15, 8.66, 28.64], [-2.03, 2.94, 52.36], [-1.85, 5.0, 53.03], [0.28, 8.05, 53.04], [0.53, 5.61, 53.03], [-2.66, 7.86, 51.08], [3.6, 5.59, 51.07], [1.59, 2.67, 51.04], [1.48, 4.91, 50.81], [-1.7, 2.58, 49.09], [-1.68, 5.04, 49.03], [0.22, 7.89, 48.97], [0.52, 5.66, 48.96], [1.56, 2.69, 47.01], [1.28, 4.92, 46.96], [-2.72, 8.01, 46.9], [3.56, 5.56, 46.84], [0.44, 7.87, 45.14], [0.44, 5.64, 44.99], [-3.76, 8.61, 44.96], [-1.67, 4.9, 44.81], [-0.64, 8.53, 43.11], [1.48, 5.04, 43.05], [-2.92, 7.9, 42.99], [-2.64, 5.66, 42.93], [-1.59, 2.69, 41.01], [-1.87, 4.92, 40.95], [0.43, 8.01, 40.89], [0.41, 5.56, 40.84], [-2.71, 7.87, 39.13], [3.59, 5.64, 38.98], [1.49, 2.67, 38.95], [1.49, 4.9, 38.81], [-1.69, 2.59, 37.1], [-1.67, 5.04, 37.05], [0.23, 7.9, 36.98], [0.51, 5.66, 36.93], [1.54, 2.77, 35.03], [1.22, 5.0, 34.91], [-2.71, 8.0, 34.91], [3.52, 5.53, 34.88], [0.39, 7.88, 32.97], [0.54, 5.63, 32.77], [-3.79, 8.51, 32.9], [-1.57, 4.79, 32.89], [-0.65, 8.78, 30.93], [1.53, 4.93, 30.85], [-2.89, 7.89, 30.93], [-3.06, 5.84, 31.71], [-4.14, 8.89, 52.36], [-3.95, 10.95, 53.03], [-6.03, 8.05, 53.04], [-5.78, 5.61, 53.03], [-0.56, 1.91, 51.08], [-2.7, 5.59, 51.07], [-0.51, 8.61, 51.04], [-4.83, 4.91, 50.81], [-3.8, 8.52, 49.09], [-3.78, 10.99, 49.03], [-6.09, 7.89, 48.97], [-5.79, 5.66, 48.96], [-0.54, 8.63, 47.01], [-5.02, 4.92, 46.96], [-0.62, 2.07, 46.9], [-2.75, 5.56, 46.84], [-5.87, 7.87, 45.14], [-5.87, 5.64, 44.99], [-1.66, 2.67, 44.96], [-3.77, 10.85, 44.81], [1.46, 2.59, 43.11], [-4.82, 5.04, 43.05], [-0.82, 1.95, 42.99], [3.66, 5.66, 42.93], [-3.7, 8.63, 41.01], [-3.97, 10.87, 40.95], [-5.88, 8.01, 40.89], [-5.9, 5.56, 40.84], [-0.61, 1.93, 39.13], [-2.71, 5.64, 38.98], [-0.61, 8.61, 38.95], [-4.82, 4.9, 38.81], [-3.79, 8.53, 37.1], [-3.77, 10.98, 37.05], [-6.07, 7.9, 36.98], [-5.79, 5.66, 36.93], [-0.51, 8.58, 34.92], [-4.99, 4.88, 35.01], [-0.62, 2.05, 34.93], [-2.72, 5.55, 34.84], [-5.95, 8.01, 33.14], [-5.85, 5.8, 33.14], [-1.65, 2.52, 32.96], [-3.69, 10.79, 32.95], [-6.67, 8.35, 30.73], [-5.1, 5.21, 31.08], [-0.73, 2.05, 30.99], [3.34, 5.92, 31.63]], "relaxed_positions_A": [[-4.2, 6.17, 7.44], [-4.21, 8.83, 7.51], [-2.1, 8.96, 9.36], [-2.1, 5.98, 9.29], [-4.2, 6.03, 11.66], [-4.2, 8.81, 11.69], [-2.1, 8.92, 13.68], [-2.1, 5.94, 13.68], [-4.2, 5.94, 15.78], [-4.2, 8.92, 15.78], [-2.1, 8.92, 17.89], [-2.1, 5.94, 17.89], [-4.2, 5.94, 19.99], [-4.2, 8.92, 19.99], [-2.1, 8.92, 22.09], [-2.1, 5.94, 22.09], [-4.16, 5.96, 24.2], [-4.04, 8.89, 24.12], [-2.06, 8.97, 26.41], [-2.13, 5.96, 26.29], [-4.16, 6.29, 28.33], [-4.26, 9.01, 28.06], [0.0, 0.22, 7.44], [-0.0, 2.88, 7.51], [2.1, 3.02, 9.36], [-6.3, 5.98, 9.29], [-0.0, 0.08, 11.66], [0.0, 2.87, 11.69], [2.1, 2.97, 13.68], [-6.3, 5.94, 13.68], [0.0, 0.0, 15.78], [0.0, 2.97, 15.78], [-6.3, 8.92, 17.89], [-6.3, 5.94, 17.89], [0.0, 0.0, 19.99], [0.0, 2.97, 19.99], [2.1, 2.97, 22.09], [-6.3, 5.94, 22.09], [-8.36, 5.96, 24.12], [-0.12, 2.91, 24.12], [2.15, 3.04, 26.18], [-6.3, 5.97, 26.45], [-0.04, 0.09, 28.45], [0.12, 2.9, 27.99], [0.0, 6.17, 7.44], [-0.0, 8.83, 7.51], [-2.1, 3.02, 9.36], [2.1, 5.98, 9.29], [-0.0, 6.03, 11.66], [0.0, 8.81, 11.69], [-2.1, 2.97, 13.68], [2.1, 5.94, 13.68], [0.0, 5.94, 15.78], [-4.2, 2.97, 15.78], [-2.1, 2.97, 17.89], [2.1, 5.94, 17.89], [0.0, 5.94, 19.99], [-4.2, 2.97, 19.99], [-2.1, 2.97, 22.09], [2.1, 5.94, 22.09], [-0.04, 6.03, 24.16], [-0.0, 8.88, 24.08], [-2.04, 2.98, 26.32], [2.05, 5.98, 26.61], [-0.02, 5.71, 28.5], [0.17, 8.66, 28.64], [-2.05, 2.92, 52.37], [-1.86, 4.98, 53.05], [0.26, 8.03, 53.06], [0.51, 5.59, 53.05], [-2.67, 7.83, 51.1], [3.59, 5.57, 51.09], [1.58, 2.65, 51.06], [1.47, 4.88, 50.83], [-1.71, 2.56, 49.11], [-1.69, 5.02, 49.05], [0.21, 7.87, 48.99], [0.51, 5.63, 48.98], [1.55, 2.66, 47.03], [1.27, 4.9, 46.97], [-2.74, 7.99, 46.91], [3.55, 5.54, 46.86], [0.43, 7.85, 45.16], [0.43, 5.61, 45.0], [-3.77, 8.59, 44.98], [-1.68, 4.88, 44.83], [-0.65, 8.51, 43.12], [1.47, 5.02, 43.07], [-2.93, 7.87, 43.01], [-2.65, 5.64, 42.95], [-1.61, 2.66, 41.02], [-1.88, 4.9, 40.97], [0.42, 7.99, 40.91], [0.39, 5.54, 40.86], [-2.72, 7.85, 39.15], [3.58, 5.61, 39.0], [1.48, 2.64, 38.97], [1.47, 4.88, 38.82], [-1.7, 2.56, 37.12], [-1.68, 5.02, 37.06], [0.22, 7.87, 37.0], [0.5, 5.64, 36.94], [1.54, 2.76, 35.06], [1.21, 4.98, 34.91], [-2.72, 7.99, 34.93], [3.52, 5.51, 34.88], [0.36, 7.9, 32.99], [0.54, 5.66, 32.77], [-3.79, 8.52, 32.9], [-1.57, 4.83, 32.88], [-0.64, 8.8, 30.92], [1.51, 4.99, 30.85], [-2.88, 7.91, 30.93], [-3.09, 5.89, 31.73], [-4.15, 8.86, 52.37], [-3.96, 10.92, 53.05], [-6.04, 8.03, 53.06], [-5.79, 5.59, 53.05], [-0.57, 1.89, 51.1], [-2.72, 5.57, 51.09], [-0.52, 8.59, 51.06], [-4.84, 4.88, 50.83], [-3.82, 8.5, 49.11], [-3.79, 10.96, 49.05], [-6.1, 7.87, 48.99], [-5.8, 5.63, 48.98], [-0.56, 8.61, 47.03], [-5.03, 4.9, 46.97], [-0.63, 2.04, 46.91], [-2.76, 5.54, 46.86], [-5.88, 7.85, 45.16], [-5.88, 5.61, 45.0], [-1.67, 2.64, 44.98], [-3.78, 10.82, 44.83], [1.45, 2.56, 43.12], [-4.84, 5.02, 43.07], [-0.83, 1.93, 43.01], [3.65, 5.64, 42.95], [-3.71, 8.61, 41.02], [-3.98, 10.85, 40.97], [-5.89, 7.99, 40.91], [-5.91, 5.54, 40.86], [-0.62, 1.91, 39.15], [-2.72, 5.61, 39.0], [-0.62, 8.59, 38.97], [-4.83, 4.88, 38.82], [-3.81, 8.51, 37.12], [-3.79, 10.96, 37.06], [-6.08, 7.87, 37.0], [-5.81, 5.64, 36.94], [-0.52, 8.61, 34.95], [-5.02, 4.9, 35.0], [-0.62, 2.03, 34.95], [-2.73, 5.54, 34.85], [-5.97, 8.05, 33.13], [-5.84, 5.83, 33.13], [-1.67, 2.55, 33.0], [-3.68, 10.8, 32.94], [-6.73, 8.41, 30.72], [-5.11, 5.24, 31.08], [-0.78, 2.09, 31.03], [3.31, 5.95, 31.65]], "largest_force_eV_per_A": 0.036}, "notes_on_the_results": {"warnings": ["Spin–orbit coupling may close or invert PbS's gap, so its edges may be out by a few tenths of an eV.", "In the slab of Cu₂SnS₃, the elements' potentials have shifted from the bulk's by amounts that differ by 0.29 eV, and their mean places its edges.", "Alone, the slab of Cu₂SnS₃ has states deep in its gap, as a face that isn't fully reconstructed does. Its bare levels, the dipole and the work may therefore be far from a real surface's, and so may the line-up where the crystals hardly bond.", "r²SCAN all but closes Cu₂SnS₃'s gap, so its edges are less sure.", "In r²SCAN's narrower gaps the two crystals' bands overlap, so charge that passes between them may make the offsets too small.", "The comparison with measurements had no search of the whole zone, and took every spin–orbit shift from r²SCAN, so it doesn't test how the edges of PbS and Cu₂SnS₃ are found here."]}, "run_times": ["structure search with the learned potential PET-MAD and D3 (162 atoms): 361 s on 16 vCPUs (AMD EPYC).", "r²SCAN+rVV10 potentials and edges of a bulk crystal in our DFT code, 2 runs (2 to 12 atoms): 5 to 27 s each on 16 vCPUs (AMD EPYC, Intel Xeon).", "HSE06 band edges of a bulk crystal in our DFT code, 2 runs (2 to 12 atoms): 8 to 27 s each on 16 vCPUs (AMD EPYC).", "r²SCAN+rVV10 relaxation of a slab in our DFT code, 5 runs (66 to 162 atoms): 42 to 643 s each on 16 vCPUs (AMD EPYC, Intel Xeon).", "r²SCAN+rVV10 single point of a slab in our DFT code, 5 runs (66 to 162 atoms): 54 to 280 s each on 16 vCPUs (AMD EPYC, Intel Xeon).", "HSE06 band edges of PbS, at listed points and over the zone, in our DFT code (2 atoms): 9 s on 16 vCPUs (AMD EPYC).", "HSE06 band edges of PbS over the zone, without and with spin–orbit coupling, each started from r²SCAN, in our DFT code (2 atoms): 54 s on 16 vCPUs (Intel Xeon).", "HSE06 band edges of Cu₂SnS₃, at listed points and over the zone, in our DFT code (12 atoms): 26 s on 16 vCPUs (AMD EPYC).", "HSE06 band edges of Cu₂SnS₃ over the zone, without and with spin–orbit coupling, each started from r²SCAN, in our DFT code (12 atoms): 760 s on 16 vCPUs (Intel Xeon)."]}